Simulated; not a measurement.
{"formula": "Ta3NbMn8", "space_group": "P3m1", "property": "orbital make-up of the electronic states", "method": {"name": "r²SCAN, with Löwdin's projections of the states", "program": "our DFT code", "known_error": "In our tests on 61 crystals, our DFT code and VASP agreed within 0.05 eV on a centre and 1 point on a share nine times in ten, but another choice of orbitals often changes a share by 10 to 60% of itself, and typically moves a centre by 0.1 eV, or by 0.3 for an early metal's d and 0.7 for a metal's p."}, "notes": ["Our DFT code projects the states on free atoms' orbitals, made orthogonal by Löwdin's method, and our own script averages over energy, so counts and shares are approximate.", "A shell's centre is the mean energy of the middle 80% of its filled states, over all its element's atoms, and its marks are the means around their 10% and 90% points. Its count includes its share of the bonds, so a formally empty shell has one too.", "Energies are from the Fermi level, and states are counted down to −12 eV, or −17 for Ta 5d and Nb 4d. A shell may have gaps between its marks, so its centre is a mean and needn't be a level. Weight in a distant band can pull a mark far out, and the centre too.", "Densities of states are of both spins, and are converged to about 5%, except beside narrow peaks and in dips. Those at the Fermi level are averaged over about 0.1 eV, so beside a steep edge they take in its tail.", "The rest of the states lies in shells that aren't named, such as most elements' outer s, or in no orbital, as between the atoms. Most metals' empty p shells aren't projected on, so their neighbours' counts and shares take in part of that weight.", "These states are calculated without spin–orbit coupling, which would split Ta 5d.", "The remaining notes are on the crystal's structure and ground state.", "A non-collinear magnetic order, of which none was calculated, may be lower.", "r²SCAN can give a metal moments that are too large, or that the real one lacks, and can choose the wrong order."], "caution": "The crystal's structure or ground state is in some doubt; see the notes after the results.", "values": {"filled_shells": {"Ta 5d": {"electrons_per_atom": 4.1, "centre_eV": -2.17, "lower_mark_eV": -4.5, "upper_mark_eV": -0.5}, "Nb 4d": {"electrons_per_atom": 4.4, "centre_eV": -2.09, "lower_mark_eV": -4.5, "upper_mark_eV": -0.4}, "Mn 3d": {"electrons_per_atom": 5.7, "centre_eV": -2.82, "lower_mark_eV": -4.4, "upper_mark_eV": -0.9}}, "states_at_the_fermi_level_per_eV_per_atom": 0.74, "mean_states_per_eV_per_atom_in_ranges_from_the_fermi_level": {"−1.5 to 0 eV": 1.04, "−0.3 to 0 eV": 0.69, "0 to 0.3 eV": 0.73, "0 to 1.5 eV": 1.07}, "shares_at_the_fermi_level_percent": {"Mn 3d": 48, "Ta 5d": 30, "Nb 4d": 11, "the rest": 12}, "states_at_the_fermi_level_per_eV_per_atom_of_its_element": {"Ta 5d": 0.89, "Nb 4d": 0.95, "Mn 3d": 0.54}}, "structure": {"cell": {"a": 4.986, "c": 8.002}, "sites": [["Ta", "1a", 0, 0, 0], ["Ta", "1a", 0, 0, 0.3627], ["Ta", "1b", "1/3", "2/3", 0.4992], ["Nb", "1b", "1/3", "2/3", 0.8628], ["Mn", "1c", "2/3", "1/3", 0.4315], ["Mn", "1c", "2/3", "1/3", 0.9316], ["Mn", "3d", 0.495, 0.505, 0.182], ["Mn", "3d", 0.8384, 0.1616, 0.6805]], "relaxed_in": "r²SCAN", "starting_structure": "a guess, made by putting other elements into another crystal's structure, and relaxing or resizing it with learned potentials"}, "ground_state": {"method": "r²SCAN", "program": "our DFT code", "energy_above_hull_meV_per_atom": 0, "magnetic_order": "antiferromagnetic"}, "notes_on_the_results": {"notes": ["Within 1.5 eV of the Fermi level the density of states, per eV and atom and averaged over about 0.1 eV, is highest (1.52) at −1.25 eV. It stays above half of that from −2.33 to −0.33 eV, which reaches beyond those 1.5 eV. Within 1.5 eV of the Fermi level it is lowest (0.66) at −0.20 eV.", "The remaining notes are on the crystal's structure and ground state.", "In its magnetic order, a distortion strains the crystal by up to 1.2% and shifts atoms by up to 0.09 Å, which is averaged out in the structure that is given."]}, "run_times": {"this_property": ["Our DFT code, r²SCAN single point with density of states (24 atoms, 140 k-points, 832-point k-mesh for the density of states, spin-polarised): 17 min on 16 vCPUs (AMD EPYC)."]}}